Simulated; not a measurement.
{"formula": "K4Ba2GeP4", "space_group": "Cc", "property": "orbital make-up of the electronic states", "method": {"name": "r²SCAN+rVV10, with Löwdin's projections of the states", "program": "our DFT code", "known_error": "In our tests on 61 crystals, our DFT code and VASP agreed within 0.05 eV on a centre and 1 point on a share nine times in ten, but another choice of orbitals often changes a share by 10 to 60% of itself, and typically moves a centre by 0.1 eV, or by 0.3 for an early metal's d and 0.7 for a metal's p."}, "notes": ["Our DFT code projects the states on free atoms' orbitals, made orthogonal by Löwdin's method, and our own script averages over energy, so counts and shares are approximate.", "A shell's centre is the mean energy of the middle 80% of its filled states, over all its element's atoms, and its marks are the means around their 10% and 90% points. Its count includes its share of the bonds, so a formally empty shell has one too.", "Energies are from the valence-band top, and states are counted down to −17 eV. A shell may have gaps between its marks, so its centre is a mean and needn't be a level. Weight in a distant band can pull a mark far out, and the centre too.", "The shares of the highest filled and the lowest empty state are means over any states that are degenerate with them. Those within 0.3 eV can differ, since a flatter band nearby can outweigh that state.", "The empty d shell of Ba is projected on for the shares, and not for the counts.", "The d shell of Ba is wide enough to take in part of the neighbours' states, so its weight in the filled states can be too high.", "These states are calculated without spin–orbit coupling, which would split Ba 5p."], "caution": "Some of these results are doubtful; see the notes after them.", "structure": {"cell": {"a": 10.106, "b": 17.364, "c": 7.756, "beta": 91.81}, "sites": [["K", "4a", 0, 0.0701, 0], ["K", "4a", 0.0805, 0.2379, 0.7061], ["K", "4a", 0.0939, 0.4277, 0.5428], ["K", "4a", 0.3005, 0.3551, 0.0198], ["Ba", "4a", 0.0067, 0.2615, 0.2066], ["Ba", "4a", 0.2915, 0.0263, 0.7043], ["Ge", "4a", 0.2986, 0.166, 0.3197], ["P", "4a", 0.0992, 0.0996, 0.4045], ["P", "4a", 0.2933, 0.2958, 0.4156], ["P", "4a", 0.2983, 0.1604, 0.0087], ["P", "4a", 0.491, 0.0985, 0.4309]], "relaxed_in": "r²SCAN+rVV10", "starting_structure": "a guess, made by putting other elements into another crystal's structure, and relaxing or resizing it with learned potentials"}, "values": {"filled_shells": {"K 3p": {"electrons_per_atom": 6.0, "centre_eV": -14.46, "lower_mark_eV": -14.7, "upper_mark_eV": -14.1}, "Ba 5p": {"electrons_per_atom": 6.0, "centre_eV": -13.04, "lower_mark_eV": -13.3, "upper_mark_eV": -12.3}, "Ge 4s": {"electrons_per_atom": 1.3, "centre_eV": -8.89, "lower_mark_eV": -11.5, "upper_mark_eV": -5.7}, "Ge 4p": {"electrons_per_atom": 2.6, "centre_eV": null, "lower_mark_eV": null, "upper_mark_eV": -2.4}, "P 3p": {"electrons_per_atom": 4.5, "centre_eV": -1.1, "lower_mark_eV": -3.4, "upper_mark_eV": -0.2}}, "shares_within_0.3_eV_of_the_valence_band_top_percent": {"P 3p": 88, "Ba 5d": 4, "the rest": 7}, "shares_within_0.3_eV_of_the_conduction_band_bottom_percent": {"P 3p": 15, "Ba 5d": 7, "Ge 4s": 6, "Ge 4p": 3, "the rest": 70}, "shares_of_the_highest_filled_state_percent": {"P 3p": 90, "Ba 5d": 5, "the rest": 5}, "shares_of_the_lowest_empty_state_percent": {"P 3p": 7, "Ba 5d": 6, "Ge 4s": 6, "Ge 4p": 3, "the rest": 78}}, "ground_state": {"method": "r²SCAN+rVV10", "program": "our DFT code", "energy_above_hull_meV_per_atom": 0, "magnetic_order": "none"}, "notes_on_the_results": {"notes": ["Part of Ge 4p lies far down, among the s bands, which pull its lower mark down to −9.2 eV, and can pull its centre too, which comes out at −4.47 eV, so neither is given as a value.", "The highest energy at which K 3p holds most of the states is −14.00 eV, and the next band begins 0.55 eV above that. The highest energy at which Ba 5p holds most of the states is −12.60 eV, and the next band begins 1.50 eV above that.", "The rest of the states lies in shells that aren't named, such as most elements' outer s, or in no orbital, as between the atoms. At the conduction-band bottom it is so large that the named shells are a poor description. Most metals' empty p shells aren't projected on, so their neighbours' counts and shares take in part of that weight.", "The remaining notes are on the crystal's structure and ground state.", "At its size, the gap in r²SCAN+rVV10 is typically 20 to 40% too narrow, by our tests, and can be under half the real one."]}, "run_times": {"this_property": ["Our DFT code, r²SCAN+rVV10 single point with density of states, 2 runs (22 atoms, 4×4×4 k-mesh, 7×7×7 k-mesh for the density of states): 2.9 to 4.6 min each on 16 vCPUs (Intel Xeon).", "Of these, the runs added for the analysis of the shells (methods run: r²SCAN+rVV10) used 46 vCPU-minutes.", "Of these, the runs added for the analysis of the band edges (methods run: r²SCAN+rVV10) used 74 vCPU-minutes.", "A calculation may also rest on runs that weren't added for it."]}}